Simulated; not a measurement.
{"series": "N at the grain boundaries of Ir (fcc)", "what_changes": "the boundary", "about": "These values are gathered from the members' own records, and the series may have further members that aren't given here. A pair of members is compared in the methods that have both. The methods disagree on it if two put it in opposite orders, each by more than any stated margin, and it's otherwise too close to tell if one is within that margin. Signs are counted likewise. A percentage is null where the mean size is within the margin. Agreement between methods doesn't show that they're right.", "quantities": [{"quantity": "segregation energy, in eV: the guest's lowest form at the boundary less its lowest in the bulk, so negative where it's bound", "methods_and_checks": ["r²SCAN relaxations, from a learned potential's search, with the other methods as single points on those structures, scaled to their own lattices. They're at 0 K, with one guest in a small periodic cell. In our tests on 14 cases in metals, twice the area moved the lowest segregation energy by 0.04 eV on average (6% of the mean size, and at most 0.20 eV), and the change in the work of separation by 0.05 eV on average (5% of the mean size, and at most 0.39 eV). Harder searches on other potentials found a form over 0.05 eV lower, in the bulk or at the boundary, in none of 40 random cases, and on the faces in 1 of 40. This sort missed its lab check, of segregation energies in metals. Differences between guests' enthalpies in one metal were off by 0.43 eV, or 139% of their measured size. The median of three of our higher-energy boundaries stood for a polycrystal. Ours is the lowest site's energy at 0 K, while a measurement is made hot, and averages over many sites."], "members": [{"member": "Σ3 (111)[1-10] symmetric tilt boundary", "r²SCAN": -0.08, "PBEsol": -0.08, "RPBE": -0.07}, {"member": "Σ11 (113)[1-10] symmetric tilt boundary", "r²SCAN": -0.5, "PBEsol": -0.61, "RPBE": -0.43}, {"member": "Σ3 (112)[1-10] symmetric tilt boundary", "r²SCAN": -0.65, "PBEsol": -0.83, "RPBE": -0.59}, {"member": "Σ9 (221)[1-10] symmetric tilt boundary", "r²SCAN": -1.14, "PBEsol": -1.39, "RPBE": -1.08}, {"member": "Σ5 (001) twist boundary", "r²SCAN": -1.57, "PBEsol": -1.7, "RPBE": -1.48}, {"member": "Σ7 (321)[-111] symmetric tilt boundary", "r²SCAN": -1.08, "PBEsol": -1.25, "RPBE": -1.0}, {"member": "Σ9 (114)[1-10] symmetric tilt boundary", "r²SCAN": -1.55, "PBEsol": -1.75, "RPBE": -1.42}, {"member": "Σ5 (210)[001] symmetric tilt boundary", "r²SCAN": -1.22, "PBEsol": -1.41, "RPBE": -1.12}, {"member": "Σ5 (310)[001] symmetric tilt boundary", "r²SCAN": -1.53, "PBEsol": -1.68, "RPBE": -1.42}], "agreement": {"margin": 0.05, "all methods": {"on_each_member's_sign": {"agree": 9, "disagree": 0}, "on_each_pair's_order": {"agree": 32, "disagree": 0, "too_close_to_tell": 4}}, "PBEsol against r²SCAN": {"on_each_member's_sign": {"agree": 9, "disagree": 0}, "on_each_pair's_order": {"agree": 32, "disagree": 0, "too_close_to_tell": 4}, "mean_difference": -0.153, "mean_absolute_difference_as_percent_of_the_mean_size": 14.8, "mean_absolute_difference_in_changes_between_members_as_percent_of_their_mean_size": 12.9}, "RPBE against r²SCAN": {"on_each_member's_sign": {"agree": 9, "disagree": 0}, "on_each_pair's_order": {"agree": 32, "disagree": 0, "too_close_to_tell": 4}, "mean_difference": 0.0789, "mean_absolute_difference_as_percent_of_the_mean_size": 7.6, "mean_absolute_difference_in_changes_between_members_as_percent_of_their_mean_size": 6.6}}}, {"quantity": "change in the ideal work of separation, in eV for each guest, when the boundary is parted into two free faces, with the guest in its lowest form on or just under either face", "methods_and_checks": ["r²SCAN relaxations, from a learned potential's search, with the other methods as single points on those structures, scaled to their own lattices. They're at 0 K, with one guest in a small periodic cell. In our tests on 14 cases in metals, twice the area moved the lowest segregation energy by 0.04 eV on average (6% of the mean size, and at most 0.20 eV), and the change in the work of separation by 0.05 eV on average (5% of the mean size, and at most 0.39 eV). Harder searches on other potentials found a form over 0.05 eV lower, in the bulk or at the boundary, in none of 40 random cases, and on the faces in 1 of 40. This sort passed its lab check, of the sign of a guest's effect on cohesion in metals. Most of those measurements are loose, and the size of the change is unchecked."], "members": [{"member": "Σ3 (111)[1-10] symmetric tilt boundary", "r²SCAN": -2.99, "PBEsol": -3.16, "RPBE": -2.99}, {"member": "Σ11 (113)[1-10] symmetric tilt boundary", "r²SCAN": -2.89, "PBEsol": -2.91, "RPBE": -2.96}, {"member": "Σ3 (112)[1-10] symmetric tilt boundary", "r²SCAN": -2.82, "PBEsol": -2.75, "RPBE": -2.88}, {"member": "Σ9 (221)[1-10] symmetric tilt boundary", "r²SCAN": -2.32, "PBEsol": -2.21, "RPBE": -2.4}, {"member": "Σ5 (001) twist boundary", "r²SCAN": -1.45, "PBEsol": -1.55, "RPBE": -1.43}, {"member": "Σ7 (321)[-111] symmetric tilt boundary", "r²SCAN": -2.15, "PBEsol": -2.17, "RPBE": -2.21}, {"member": "Σ9 (114)[1-10] symmetric tilt boundary", "note": "The parted cell's thin grains or its second boundary changed as it relaxed. ", "r²SCAN": -1.87, "PBEsol": -1.83, "RPBE": -1.93}, {"member": "Σ5 (210)[001] symmetric tilt boundary", "note": "So its faces are metastable, and the value of a guest that disturbs them is unsure by up to about 0.5 eV.", "r²SCAN": -2.19, "PBEsol": -2.21, "RPBE": -2.22}, {"member": "Σ5 (310)[001] symmetric tilt boundary", "r²SCAN": -1.82, "PBEsol": -1.89, "RPBE": -1.87}], "agreement": {"margin": 0.05, "all methods": {"on_each_member's_sign": {"agree": 9, "disagree": 0}, "on_each_pair's_order": {"agree": 31, "disagree": 1, "too_close_to_tell": 4}}, "PBEsol against r²SCAN": {"on_each_member's_sign": {"agree": 9, "disagree": 0}, "on_each_pair's_order": {"agree": 32, "disagree": 0, "too_close_to_tell": 4}, "mean_difference": -0.02, "mean_absolute_difference_as_percent_of_the_mean_size": 3.0, "mean_absolute_difference_in_changes_between_members_as_percent_of_their_mean_size": 16.2}, "RPBE against r²SCAN": {"on_each_member's_sign": {"agree": 9, "disagree": 0}, "on_each_pair's_order": {"agree": 33, "disagree": 0, "too_close_to_tell": 3}, "mean_difference": -0.0433, "mean_absolute_difference_as_percent_of_the_mean_size": 2.1, "mean_absolute_difference_in_changes_between_members_as_percent_of_their_mean_size": 5.9}}}]}